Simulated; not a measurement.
{"reaction": "Ir(NH2)F5 + NH3 → Ir(NH2)2F4 + HF", "what": "Protolysis in the gas: the NH2 of NH3 takes the place of F on Ir, and that leaves with its H.", "about": "One reaction of two uncharged molecules in the gas. The first is a precursor for atomic layer or chemical vapour deposition, a fragment of one or the product of its earlier exchanges, and the other a co-reactant, etchant, by-product or radical that it may meet. Such reactions run where doses overlap, and are only analogues of those on a surface. The reaction was listed by rule, so the same pair may react faster in another way, and its molecules may never have been made. Each is taken as a monomer, though some, such as BH3 and many of Al's, dimerise. Formulas show which atoms are joined, and no multiple bonds.", "method": {"program": "PySCF 2.15.1, in Gaussian basis sets with density fitting. Elements beyond Kr have scalar-relativistic core potentials, and lighter ones no relativity.", "search": "The learned potential OrbMol-v2 searched each molecule's shapes, conformers and spins. It sought the path from random guesses with the bonds half made, and by drawing the free molecules together, and followed each saddle down on both sides. Isomers of one complex are taken to interconvert freely.", "structures": "The lowest few forms of each molecule and the lowest path's saddles were relaxed in ωB97X-D3(BJ), in def2-TZVP with def2-SVP on C and H. So were that path's intermediates, and the reactants' complex and the deepest one where the potential binds them by over 34 kJ/mol, in one whole spin. That functional also gave the harmonic vibrations (by finite differences), the dipoles, the Mayer bond orders and the Hirshfeld charges, whose free atoms are spherical, spin-restricted Hartree–Fock ones.", "energies": "Single points on those structures in def2-TZVPD, with no counterpoise correction. ωB97M-V is the main method, and each molecule has the spin that is lowest in it. Open shells are unrestricted, and so is a singlet saddle, pair's complex or molecule with a partly filled d shell, where ωB97X-D3(BJ) finds that lower. Those states were tested for stability only in that functional, from which the others start. The d⁰ molecules of Cr, Ru and Os were tested too, unless a doubt says otherwise, but are taken as open shells only where all four functionals prefer that by 8 kJ/mol or more, since exact exchange favours it. Other singlet molecules are restricted and untested. r²SCAN has no exact exchange, and usually puts barriers too low. Spin–orbit coupling is left out, but for the levels of free O, OH and halogen atoms, which are from separate first-order PBE0 runs in our DFT code.", "CCSD(T)": "On restricted Hartree–Fock orbitals with a frozen core, in def2-TZVPP, plus MP2's change on going to def2-QZVPP. It isn't extrapolated to a complete basis. Transition metals' outer s and p shells, and the d shells of Ga to Br and In to I, are correlated in these valence bases with no counterpoise correction, which overbinds their saddles and complexes (by up to 26 kJ/mol, or 39%, in a few tests in MP2).", "thermal_terms": "Ideal gases at 1 bar, of rigid rotors with unscaled harmonic vibrations, each in one conformer. The entropy of modes under about 100 cm⁻¹ is damped by Grimme's formula. All the methods share these terms."}, "known_errors": ["Against measurements on small molecules, ωB97M-V missed three of our five marks. Its reaction enthalpies are off by 7 kJ/mol on average (8%) in 27 cases with no transition metal, which passed, and by 20 (24%) in 14 with one, which missed. Its 16 rates of abstraction are off threefold on average, which passed. Its 12 other rates are off twentyfold, and their changes between like cases by 106%, which missed. The worst are its only two of transition metals: Ti(NMe2)4 with NH3 is ten million times too slow, for no known reason, and Fe(CO)4 with H2, which changes spin, 20,000 times too fast. Its 20 activation energies are off by 7 kJ/mol (42%), which missed. In that order CCSD(T), which lacks that Ti case, is off by 6%, 16%, elevenfold, eightfold and 21%. Four more cases have no calculated rate. Nearly all the rates are of silanes and germanes, and none is of Mo, W, Ru, Rh or Ir, nor of an exchange between centres, a silylation, an addition to an oxo or a transfer of O.", "In 47 random cases with a rate, most of them small, a separate search from other random starts gave one over ten times higher in 1 (2%), by 300,000 times, and over ten times lower in 2.", "DFT refines only the potential's lowest saddle for a stage, unless that fails. "], "molecules": {"Ir(NH2)F5": {"spin": "quartet", "other_spins_over_it_kJ_mol": {"doublet, as one determinant that mixes spins (⟨S²⟩ is 1.30 in ωB97M-V), so the pure spin's gap can be far from this": {"ωB97M-V": 8.5, "PW6B95-D3(BJ)": 12.1, "PBE0-D3(BJ)": 16.3, "r²SCAN-D4": 20.1}}, "reacting_bonds": ["Ir–F 1.86 Å, order 0.86"], "charges_e": ["Ir +0.74"], "dipole_D": 5.92, "symmetry_number": 2}, "NH3": {"spin": "singlet", "reacting_bonds": ["H–N 1.01 Å, order 1.00"], "dipole_D": 1.7, "symmetry_number": 3}, "Ir(NH2)2F4": {"search": "This form is from a further search, which made its ligands change places. It's 26 kJ/mol under the first search's in ωB97M-V, from which the path was sought.", "spin": "quartet", "reacting_bonds": ["Ir–N 1.94 Å, order 1.05"], "charges_e": ["Ir +0.60"], "dipole_D": 0.01, "symmetry_number": 4}, "HF": {"spin": "singlet", "reacting_bonds": ["H–F 0.93 Å, order 0.97"], "dipole_D": 1.9, "symmetry_number": 1}}, "reaction_enthalpy_at_298_K_kJ_mol": {"ωB97M-V": -81.2, "PW6B95-D3(BJ)": -76.4, "PBE0-D3(BJ)": -75.0, "r²SCAN-D4": -49.4, "CCSD(T)": -83.9, "range": "34.5 kJ/mol, 47% of their mean size", "signs": "agree"}, "of_which_zero_point_kJ_mol": -5.6, "reaction_entropy_at_298_K_J_mol_K": -12.4, "ωB97M-V_reaction_free_energy_at_1_bar_kJ_mol": {"100 °C": -76.7, "200 °C": -75.8, "300 °C": -75.3, "400 °C": -74.9}, "paths": [{"whole_spin": "quartet", "tries": 312, "path": "The lowest found, which DFT didn't confirm whole, so it has no rate. A lower one may exist.", "stages": [{"no_saddle_in_DFT": "The potential has one between the reactants' complex and an intermediate that of the reacting bonds has only the old H–N and the new Ir–N. DFT converged one from it, but its descents didn't reach those minima.", "electronic_energy_of_the_potentials_saddle_over_the_free_reactants_kJ_mol": {"ωB97M-V": 69.9, "PW6B95-D3(BJ)": 81.4, "PBE0-D3(BJ)": 88.8, "r²SCAN-D4": 95.9, "range": "26.0 kJ/mol, 31% of their mean size", "signs": "agree"}}, {"no_saddle_in_DFT": "The potential has one between an intermediate that of the reacting bonds has only the old H–N and the new Ir–N and the products' complex. DFT converged one from it, but its descents didn't reach those minima.", "electronic_energy_of_the_potentials_saddle_over_the_free_reactants_kJ_mol": {"ωB97M-V": -20.8, "PW6B95-D3(BJ)": -6.7, "PBE0-D3(BJ)": -17.4, "r²SCAN-D4": -3.2, "range": "17.6 kJ/mol, 146% of their mean size", "signs": "agree"}}], "lowest_complexes_found": [{"what": "the products' complex", "enthalpy_over_the_free_reactants_at_298_K_kJ_mol": {"ωB97M-V": -124.4, "PW6B95-D3(BJ)": -114.0, "PBE0-D3(BJ)": -115.8, "r²SCAN-D4": -88.7, "range": "35.7 kJ/mol, 32% of their mean size", "signs": "agree"}, "entropy_at_298_K_J_mol_K": -132.5, "parting": ["Ir–F 3.67 Å, order 0.00", "H–N 2.70 Å, order 0.00"], "forming": ["Ir–N 1.95 Å, order 1.00", "H–F 0.96 Å, order 0.88"], "charge_on_the_first_reactants_atoms_e": -0.36, "spin_on_them": 2.25}, {"what": "the reactants' complex", "enthalpy_over_the_free_reactants_at_298_K_kJ_mol": {"ωB97M-V": -51.4, "PW6B95-D3(BJ)": -41.9, "PBE0-D3(BJ)": -34.6, "r²SCAN-D4": -18.0, "range": "33.4 kJ/mol, 92% of their mean size", "signs": "agree"}, "entropy_at_298_K_J_mol_K": -130.0, "parting": ["Ir–F 1.95 Å, order 0.63", "H–N 1.03 Å, order 0.92"], "forming": ["Ir–N 3.16 Å, order 0.03", "H–F 1.74 Å, order 0.08"], "other_bonds_between_the_two": ["F–N 2.11 Å, order 0.32"], "charge_on_the_first_reactants_atoms_e": -0.49, "spin_on_them": 2.24}]}], "doubts": ["An open 5d shell has strong spin–orbit coupling, which is left out, and can move these energies by tens of kJ/mol."], "run_times": ["search over shapes, conformers and spins, with the learned potential OrbMol-v2, 4 runs (2 to 11 atoms): 12 to 65 s each on 4 vCPUs (AMD EPYC).", "ωB97X-D3(BJ) relaxations and vibrations, and single points in four functionals, in PySCF, 2 runs (9 to 11 atoms): 5,098 to 5,418 s each on 8 vCPUs (AMD EPYC, Intel Xeon).", "ωB97X-D3(BJ) relaxations and vibrations, and single points in four functionals, in PySCF, 2 runs (2 to 4 atoms): 10 to 16 s each on 4 vCPUs (AMD EPYC).", "search for a reaction's path, with the learned potential OrbMol-v2, 2 runs (13 atoms): 392 to 886 s each on 16 vCPUs (AMD EPYC).", "ωB97X-D3(BJ) saddle search and vibrations, and single points in four functionals, in PySCF, 2 runs (13 atoms): 7,751 to 12,400 s each on 8 vCPUs (AMD EPYC).", "ωB97X-D3(BJ) relaxation of a complex, its vibrations, and single points in four functionals, in PySCF, 3 runs (13 atoms): 2,509 to 4,609 s each on 8 vCPUs (AMD EPYC, Intel Xeon).", "CCSD(T) in a triple-zeta basis, and MP2 in that and a quadruple-zeta one, in PySCF, 2 runs (9 to 11 atoms): 5,264 to 13,984 s each on 32 vCPUs (AMD EPYC).", "CCSD(T) in a triple-zeta basis, and MP2 in that and a quadruple-zeta one, in PySCF, 2 runs (2 to 4 atoms): 4 to 8 s each on 4 vCPUs (AMD EPYC).", "search for forms with the ligands in other places, with the learned potential OrbMol-v2 (11 atoms): 27 s on 4 vCPUs (Intel Xeon).", "ωB97X-D3(BJ) relaxations and vibrations, and single points in four functionals, in PySCF (11 atoms): 1,236 s on 16 vCPUs (AMD EPYC)."]}